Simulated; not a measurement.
{"material": "Pnma SrNbO₃(100) on Fddd Ag₂SeO₄(011)", "family": "metals on semiconductors and insulators", "design": {"substrate": "Ag2SeO4", "film": "SrNbO3", "fit": 1}, "method": "One abrupt interface between two stoichiometric slabs in vacuum, at 0 K, with the film strained to the substrate. Indices are on the axes of each space group's standard setting. Each crystal was relaxed beforehand in r²SCAN+rVV10 in VASP. The learned potential PET-MAD ranked its faces and endings, and with D3 chose the arrangement, and but for magnetic metals and some other magnets set the film's thinning and inner displacements and each slab's far face, which DFT holds as they are. r²SCAN+rVV10 in our DFT code (PAW, 480 eV, dipole correction) relaxed up to 6 Å on each side of the interface, and the same atoms of each slab alone, for up to three pairs of endings. The values are those of the pair with the highest work of separation less the cost of its two cuts, which is the potential's less what the bare slabs gain in DFT. Band edges are those of the unstrained bulk crystals in HSE06, plus any spin–orbit shift from r²SCAN in VASP, lined up by the atoms' potentials in each slab's middle, and followed to the interface along any field there.", "check_against_measurements": {"summary": "The barriers were compared with published measurements on 249 pairs, whatever face was measured and with a pair's two barriers related by its measured gap, and were 0.45 eV off for electrons and 0.53 for holes (root mean square), with the largest misses on wide gaps. Their differences between two substrates under one metal beat predicting none, though for electrons only narrowly without the gaps of over 5 eV, but those between two metals on one substrate didn't: they were 0.44 eV off against 0.38, though 70% of those measured at 0.2 eV or more had the right sign. The works were compared with those of 62 pairs, mostly from liquid drops on ceramics or glass and then raised by 28% (the median by which the solid metals' calculated surface energies exceed their liquids' measured surface tensions), and were 0.76 J/m² too high on average, most of all on nitrides, SiC and diamond, and their differences were worse than predicting none (1.04 against 0.54 J/m²). The dipole is unchecked. Where two metals' barriers were calculated to differ by 0.65 eV or more, the measured difference was typically a third of that, so a ranking of metals is the calculation's, and may not hold in real contacts. The 25 electron barriers that were calculated at 0.6 eV or less, with 1.5 eV or more for holes, were 0.5 eV too low on average. About a fifth of the library was added after this comparison: most of its magnets, ordered alloys and semimetals, every crystal of over 24 atoms, and those with Pr, Nd or a noble gas. Eleven electron barriers with those metals, seven of them Cr's, were then 0.77 eV off, or 0.43 without Cr on BN, which was 2.2 eV too low. Three more were stopped unfinished.", "properties": {"electron barrier": {"bar": "missed, with an error in a change of substrate of 0.63 eV, against a bar of 0.40 and 1.31 for predicting no change", "least_change_taken_as_resolved": "0.65 eV"}, "hole barrier": {"bar": "missed, with an error in a change of substrate of 0.80 eV, against a bar of 0.40 and 1.71 for predicting no change", "least_change_taken_as_resolved": "0.8 eV"}}, "failed": {"a barrier's change between two metals on one substrate": "an error of 0.44 eV, against a bar of 0.40 and 0.38 for predicting no change", "work of separation": "an error in a change of 1.04 J/m², against a bar of 0.45 and 0.54 for predicting no change"}}, "known_limit": "Against measurements of liquid metals on crystals with a gap, this method's works of separation did worse than predicting no change. They are those of ideal, clean faces, and can be many times the measured ones, above all on diamond, SiC and nitrides. Our DFT code often warns that a k-mesh, which is shifted off Γ, lacks the crystal's symmetry. For 107 bulk crystals with that warning, the HSE06 gaps were within 0.1 eV of VASP's. Its effect on the slabs is untested.", "warnings": ["SrNbO₃ is taken to have no magnetic order, and so has no spin here, whether or not r²SCAN would give it a moment.", "Nothing tests how far the two crystals would react in time, or whether this interface could be grown. Other faces, endings or oxygen contents can give very different values."], "caution": "Some of these results are doubtful; see the notes after them.", "substrate": {"formula": "Ag2SeO4", "space_group": "Fddd", "lattice_lengths_A": [5.957, 10.39, 12.924], "face": "(011)", "cells_in_the_ending": 1, "outer_planes_before_relaxing": "Ag₂O₂, Se₂O₂ at 1.4 Å, O₂ at 1.7 Å, Ag₂O₂ at 2.9 Å", "on_the_relaxed_bare_face": "each element's outermost atom lies at a depth of 0.0 Å for O, 0.5 Å for Ag and 1.3 Å for Se", "hse06_gap_eV": 2.03, "r2scan_rvv10_gap_without_spin_orbit_coupling_eV": 0.72, "spin_orbit_coupling_included": true, "bare_ionisation_energy_eV": 7.1, "bare_electron_affinity_eV": 5.06}, "film": {"formula": "SrNbO3", "space_group": "Pnma", "lattice_lengths_A": [5.676, 8.051, 5.684], "face": "(100)", "cells_in_the_ending": 1, "outer_planes_before_relaxing": "O₂, Sr₂Nb₂O₂ at 1.3 Å, O₄ at 2.7 Å (the cut goes through a plane of O₄, and leaves it partly filled, with O₂)", "on_the_relaxed_bare_face": "each element's outermost atom lies at a depth of 0.0 Å for O, 1.1 Å for Sr and 1.3 Å for Nb", "note": "The lattice lengths are the unstrained crystal's, and the bare levels the strained film's.", "bare_work_function_eV": 2.47}, "fit": "1 cell of SrNbO₃(100) on 1 of Ag₂SeO₄(011), with [001] along [100], in 49.4 Å² and 134 atoms; the film is strained by +4.8% and +3.0% in the plane and −3.4% along its normal", "values": {"electron_barrier_eV": -0.17, "hole_barrier_eV": 2.21, "work_of_separation_J_per_m2": 3.94, "shortest_distance_across_A": 1.82, "interface_dipole_eV": -2.41}, "standard_errors": {"electron_barrier_eV": 0.2, "hole_barrier_eV": 0.2, "interface_dipole_eV": 0.2}, "definitions": {"electron_barrier_eV": "The substrate's conduction edge less the Fermi level.", "hole_barrier_eV": "The Fermi level less the substrate's valence edge.", "work_of_separation_J_per_m2": "The energy to part the interface into two relaxed slabs, with the film still strained.", "shortest_distance_across_A": "The shortest distance between an atom of the substrate and one of the film.", "interface_dipole_eV": "How far joining raises the film's levels against the substrate's, from where a common vacuum level puts them.", "standard_errors": "Rough allowances for tied endings, a field in a slab, charge in r²SCAN's bands or a semimetal's gap on the k-mesh. They aren't statistical, and leave out the method's own error."}, "search": ["the learned potential PET-MAD, with D3's dispersion, relaxed 30 placings of 3 pairs of endings, and has a work of separation of 3.96 J/m² for this one", "Ag₂SeO₄ ends, before relaxing and in one cell of its face, in Ag₂O₂, Se₂O₂ at 1.4 Å, O₂ at 1.7 Å, Ag₂O₂ at 2.9 Å", "SrNbO₃ ends, before relaxing and in one cell of its face, in O₂, Sr₂Nb₂O₂ at 1.3 Å, O₄ at 2.7 Å (the cut goes through a plane of O₄, and leaves it partly filled, with O₂)"], "other_endings": ["in the same DFT with SrNbO₃ ending in SrNb₂O₂, O₄ at 1.4 Å, Sr₂Nb₂O₂ at 2.9 Å (the cut goes through a plane of Sr₂Nb₂O₂, and leaves it partly filled, with SrNb₂O₂), which ranks 1.07 J/m² behind: electron barrier −0.16 eV, hole barrier 2.20 eV, dipole −2.31 eV and work of separation 2.95 J/m², with a bare work function of 2.58 eV for SrNbO₃ and Nb–O nearest across (its joined cell's furthest atom, of O, moved 2.23 Å; less sure, for charge in r²SCAN's own bands, a negative barrier, a rearranged joined cell, a rearranged bare slab and the start of a reaction or of mixing)"], "bonding": "shortest distance across 1.82 Å (Nb–O, the film's atom first); contacts within 1.17 times their covalent radii and 0.7 Å of both atoms' shortest: Nb–O 4.0 per nm² at 1.82–1.85 Å, Sr–O 8.1 per nm² at 2.59–2.71 Å", "structure": {"cell_A": [[5.957, 0.0, 0.0], [0.0, 8.291, 0.0], [0.0, 0.0, 51.2]], "symbols": "Ag Ag O O O O Se Se O O O O Ag Ag Ag Ag O O O O Se Se O O O O Ag Ag Ag Ag O O O O Se Se O O O O Ag Ag Ag Ag O O O O Se Se O O O O Ag Ag Ag Ag O O O O Se Se O O O O Ag Ag Ag Ag O O O O Se Se O O O O Ag Ag O O Sr O Nb Nb O Sr O O O O Sr O Nb Nb O Sr O O O O Sr O Nb Nb O Sr O O O O Sr O Nb Nb O Sr O O O O Sr O Nb Nb O Sr O O", "substrate_atoms": 84, "positions_from_the_learned_potential_A": [[4.48, 4.5, 7.26], [2.94, 0.35, 7.26], [0.47, 3.71, 6.75], [0.99, 7.86, 6.75], [4.94, 1.06, 7.82], [2.48, 5.21, 7.81], [1.5, 3.87, 8.02], [5.93, 8.02, 8.03], [2.47, 2.54, 8.18], [4.96, 6.69, 8.2], [0.83, 8.18, 9.45], [0.65, 4.03, 9.45], [2.88, 6.81, 9.55], [4.54, 2.66, 9.55], [1.51, 1.82, 10.61], [5.94, 5.96, 10.61], [3.53, 0.47, 10.76], [3.92, 4.62, 10.76], [2.04, 6.1, 11.95], [5.4, 1.95, 11.95], [4.47, 0.58, 12.12], [2.98, 4.73, 12.12], [5.4, 7.51, 12.3], [2.04, 3.36, 12.3], [3.91, 4.85, 13.49], [3.53, 0.71, 13.49], [5.96, 3.54, 13.6], [1.49, 7.69, 13.6], [4.47, 6.81, 14.69], [2.98, 2.66, 14.69], [0.55, 5.5, 14.8], [0.94, 1.35, 14.8], [5.02, 2.84, 15.99], [2.43, 6.99, 15.99], [1.49, 5.62, 16.17], [0.0, 1.47, 16.17], [2.43, 4.25, 16.34], [5.02, 0.11, 16.34], [0.94, 1.6, 17.54], [0.55, 5.74, 17.54], [2.98, 0.29, 17.65], [4.47, 4.43, 17.65], [1.49, 3.55, 18.74], [0.0, 7.7, 18.74], [3.53, 2.24, 18.85], [3.91, 6.39, 18.85], [2.04, 7.88, 20.04], [5.4, 3.73, 20.04], [4.47, 2.36, 20.22], [2.98, 6.51, 20.22], [5.4, 1.0, 20.39], [2.04, 5.14, 20.39], [3.91, 6.63, 21.59], [3.53, 2.49, 21.59], [5.96, 5.32, 21.69], [1.49, 1.18, 21.69], [4.47, 0.3, 22.79], [2.98, 4.44, 22.79], [0.55, 7.28, 22.89], [0.94, 3.13, 22.89], [5.02, 4.62, 24.09], [2.43, 0.48, 24.09], [1.49, 7.4, 24.27], [0.0, 3.26, 24.27], [2.43, 6.03, 24.44], [5.02, 1.89, 24.44], [0.99, 3.35, 25.61], [0.49, 7.48, 25.62], [2.99, 1.87, 25.88], [4.49, 5.98, 25.95], [1.7, 5.28, 26.7], [5.66, 1.04, 26.71], [4.03, 3.73, 26.94], [3.34, 7.87, 26.92], [1.56, 0.52, 28.67], [5.89, 4.6, 28.65], [4.44, 3.62, 28.6], [2.97, 7.79, 28.59], [5.16, 2.06, 28.7], [2.21, 6.25, 28.72], [5.17, 7.25, 30.93], [5.25, 3.44, 31.19], [5.74, 6.98, 28.33], [1.6, 2.82, 28.13], [4.83, 7.38, 44.45], [4.82, 3.23, 44.45], [0.26, 1.16, 43.43], [3.52, 5.31, 42.98], [3.6, 3.24, 43.1], [3.6, 7.37, 43.1], [3.59, 1.16, 42.94], [0.28, 5.31, 43.39], [1.61, 7.41, 42.74], [1.61, 3.2, 42.74], [4.97, 7.32, 41.71], [4.97, 3.29, 41.72], [4.02, 1.16, 40.45], [0.98, 5.31, 40.73], [0.88, 3.24, 40.71], [0.88, 7.38, 40.71], [0.77, 1.16, 40.72], [3.92, 5.3, 40.44], [2.54, 7.5, 39.43], [2.54, 3.12, 39.43], [5.52, 7.26, 39.16], [5.51, 3.35, 39.16], [0.9, 1.16, 37.95], [3.73, 5.31, 37.93], [3.9, 3.24, 37.92], [3.9, 7.38, 37.92], [4.07, 1.16, 37.92], [0.94, 5.31, 37.9], [2.28, 7.5, 36.69], [2.28, 3.11, 36.69], [5.27, 7.26, 36.49], [5.3, 3.36, 36.53], [4.01, 1.18, 35.03], [1.09, 5.28, 35.32], [0.93, 3.36, 35.06], [0.94, 7.5, 35.03], [0.74, 1.13, 35.31], [3.93, 5.33, 35.01], [2.56, 7.51, 34.06], [2.52, 3.15, 34.01], [5.48, 7.28, 33.82], [5.43, 3.35, 33.91], [0.49, 1.19, 30.89], [3.6, 5.37, 32.52], [3.79, 3.12, 32.21], [3.81, 7.27, 32.19], [4.1, 1.21, 32.5], [1.04, 5.32, 30.88], [2.28, 7.57, 31.28], [2.35, 3.09, 31.09]], "relaxed_positions_A": [[4.48, 4.5, 7.26], [2.94, 0.35, 7.26], [0.47, 3.71, 6.75], [0.99, 7.86, 6.75], [4.94, 1.06, 7.82], [2.48, 5.21, 7.81], [1.5, 3.87, 8.02], [5.93, 8.02, 8.03], [2.47, 2.54, 8.18], [4.96, 6.69, 8.2], [0.83, 8.18, 9.45], [0.65, 4.03, 9.45], [2.88, 6.81, 9.55], [4.54, 2.66, 9.55], [1.51, 1.82, 10.61], [5.94, 5.96, 10.61], [3.53, 0.47, 10.76], [3.92, 4.62, 10.76], [2.04, 6.1, 11.95], [5.4, 1.95, 11.95], [4.47, 0.58, 12.12], [2.98, 4.73, 12.12], [5.4, 7.51, 12.3], [2.04, 3.36, 12.3], [3.91, 4.85, 13.49], [3.53, 0.71, 13.49], [5.96, 3.54, 13.6], [1.49, 7.69, 13.6], [4.47, 6.81, 14.69], [2.98, 2.66, 14.69], [0.55, 5.5, 14.8], [0.94, 1.35, 14.8], [5.02, 2.84, 15.99], [2.43, 6.99, 15.99], [1.49, 5.62, 16.17], [0.0, 1.47, 16.17], [2.43, 4.25, 16.34], [5.02, 0.11, 16.34], [0.94, 1.6, 17.54], [0.55, 5.74, 17.54], [2.98, 0.29, 17.65], [4.47, 4.43, 17.65], [1.49, 3.55, 18.74], [0.0, 7.7, 18.74], [3.53, 2.24, 18.85], [3.91, 6.39, 18.85], [2.04, 7.88, 20.04], [5.4, 3.73, 20.04], [4.47, 2.36, 20.22], [2.98, 6.51, 20.22], [5.4, 1.0, 20.39], [2.04, 5.14, 20.39], [3.91, 6.63, 21.59], [3.53, 2.49, 21.59], [5.96, 5.32, 21.69], [1.49, 1.18, 21.69], [4.47, 0.3, 22.79], [2.98, 4.44, 22.79], [0.55, 7.28, 22.89], [0.94, 3.13, 22.89], [5.02, 4.62, 24.09], [2.43, 0.48, 24.09], [1.49, 7.4, 24.27], [0.0, 3.26, 24.27], [2.43, 6.03, 24.44], [5.02, 1.89, 24.44], [0.98, 3.36, 25.62], [0.5, 7.48, 25.62], [3.01, 1.87, 25.88], [4.45, 5.97, 25.96], [1.68, 5.31, 26.72], [5.67, 1.07, 26.73], [3.91, 3.75, 27.05], [3.46, 7.88, 27.01], [1.52, 0.51, 28.63], [5.94, 4.6, 28.6], [4.48, 3.66, 28.67], [2.95, 7.83, 28.65], [5.16, 2.09, 28.71], [2.22, 6.28, 28.73], [5.17, 7.23, 30.86], [5.26, 3.47, 31.15], [5.72, 6.97, 28.33], [1.63, 2.82, 28.14], [4.8, 7.38, 44.36], [4.8, 3.23, 44.36], [0.23, 1.16, 43.35], [3.49, 5.31, 42.89], [3.57, 3.24, 43.01], [3.57, 7.37, 43.01], [3.56, 1.16, 42.85], [0.25, 5.31, 43.3], [1.58, 7.41, 42.65], [1.58, 3.2, 42.65], [4.94, 7.32, 41.63], [4.94, 3.29, 41.63], [3.99, 1.16, 40.36], [0.95, 5.31, 40.64], [0.85, 3.24, 40.63], [0.85, 7.37, 40.63], [0.74, 1.16, 40.63], [3.89, 5.3, 40.35], [2.51, 7.5, 39.34], [2.51, 3.12, 39.34], [5.49, 7.26, 39.07], [5.49, 3.35, 39.07], [0.87, 1.16, 37.86], [3.7, 5.31, 37.84], [3.87, 3.23, 37.84], [3.87, 7.38, 37.84], [4.04, 1.16, 37.83], [0.91, 5.31, 37.82], [2.25, 7.5, 36.6], [2.25, 3.11, 36.6], [5.27, 7.26, 36.4], [5.3, 3.35, 36.44], [3.99, 1.17, 34.99], [1.07, 5.28, 35.21], [0.91, 3.34, 34.99], [0.93, 7.48, 34.97], [0.71, 1.13, 35.19], [3.91, 5.33, 34.97], [2.54, 7.51, 33.98], [2.5, 3.15, 33.92], [5.45, 7.27, 33.72], [5.39, 3.36, 33.84], [0.5, 1.19, 30.92], [3.57, 5.37, 32.44], [3.79, 3.11, 32.18], [3.84, 7.26, 32.15], [4.13, 1.21, 32.43], [1.09, 5.32, 30.92], [2.31, 7.61, 31.24], [2.37, 3.07, 31.01]], "largest_force_eV_per_A": 0.029}, "notes_on_the_results": {"warnings": ["The Fermi level has reached r²SCAN's own conduction band, whose carriers hold it back, so the barriers are less sure. The edges are read just behind the relaxed atoms.", "A negative barrier's size isn't reliable, since the edges were corrected after the charge had settled, and the k-mesh misses the band's extremum. It means that there is little or no barrier, and that the other is about the gap.", "The joined cell has rearranged, moving an atom of O in Ag₂SeO₄ by 2.4 Å and an atom of Sr in SrNbO₃ by 1.5 Å, and another search could end elsewhere.", "The crystals have begun to react or mix, and the values include that. These atoms have lost at least half of their shortest bonds to their own crystal, and are bonded to the other: 2 O of Ag₂SeO₄ (from Se to Nb) and 2 Sr of SrNbO₃ (from O to O)."]}, "run_times": ["structure search with the learned potential PET-MAD and D3 (134 atoms): 560 s on 16 vCPUs (AMD EPYC).", "r²SCAN+rVV10 potentials and edges of a bulk crystal in our DFT code (14 atoms): 7 s on 16 vCPUs (AMD EPYC).", "HSE06 band edges of a bulk crystal in our DFT code (14 atoms): 20 s on 16 vCPUs (AMD EPYC).", "r²SCAN+rVV10 relaxation of a slab in our DFT code, 3 runs (50 to 134 atoms): 67 to 412 s each on 16 vCPUs (AMD EPYC, Intel Xeon).", "r²SCAN+rVV10 single point of a slab in our DFT code, 3 runs (50 to 134 atoms): 61 to 448 s each on 16 vCPUs (AMD EPYC, Intel Xeon).", "r²SCAN+rVV10 relaxation of a slab in our DFT code, 2 runs (50 to 134 atoms): 605 to 1,801 s each on 16 vCPUs (Intel Xeon).", "r²SCAN+rVV10 single point of a slab in our DFT code, 2 runs (50 to 134 atoms): 376 to 2,284 s each on 16 vCPUs (Intel Xeon)."]}